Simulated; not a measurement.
{"material": "P2₁2₁2₁ Ag₂GeO₃(011) on P4₂/mnm MgF₂(100)", "family": "junctions of semiconductors and insulators", "design": {"substrate": "MgF2", "film": "Ag2GeO3", "fit": 1}, "method": "One abrupt interface between two stoichiometric slabs in vacuum, at 0 K, with the film strained to the substrate. Indices are on the axes of each space group's standard setting. Each crystal was relaxed beforehand in r²SCAN+rVV10 in VASP. The learned potential PET-MAD ranked its faces and endings, and with D3 chose the arrangement, and but for magnetic metals and some other magnets set the film's thinning and inner displacements and each slab's far face, which DFT holds as they are. r²SCAN+rVV10 in our DFT code (PAW, 480 eV, dipole correction) relaxed up to 6 Å on each side of the interface, and the same atoms of each slab alone, for up to three pairs of endings. The values are those of the pair with the highest work of separation less the cost of its two cuts, which is the potential's less what the bare slabs gain in DFT. Band edges are those of the unstrained bulk crystals in HSE06, plus any spin–orbit shift from r²SCAN in VASP, lined up by the atoms' potentials in each slab's middle, and followed to the interface along any field there.", "check_against_measurements": {"summary": "The valence offsets were compared with published measurements on 103 pairs, whatever face was measured, and the conduction offsets on 40, many of them derived from measured gaps. They were 0.91 and 0.93 eV off (root mean square). Half of the valence offsets were within 0.38 eV, but 19 missed by over 1 eV, and the worst by 3.9 eV. Sorted afterwards, those with a face that is said to be made neutral by a partly filled plane, or with a warning of a field, did no better than predicting no change, and those with a gap of over 6 eV were about 1.2 eV off. The work and the dipole are unchecked. About a fifth of the library was added after this comparison: most of its magnets, ordered alloys and semimetals, every crystal of over 24 atoms, and those with Pr, Nd or a noble gas.", "properties": {"valence offset": {"bar": "missed, with a mean error in a change of 0.92 eV, against a bar of 0.35 and 1.76 for predicting no change", "least_change_taken_as_resolved": "0.95 eV"}, "conduction offset": {"bar": "missed, with a mean error in a change of 0.70 eV, against a bar of 0.35 and 1.42 for predicting no change", "least_change_taken_as_resolved": "0.95 eV"}}}, "warnings": ["Nothing tests how far the two crystals would react in time, or whether this interface could be grown. Other faces, endings or oxygen contents can give very different values."], "caution": "Some of these results are doubtful; see the notes after them.", "substrate": {"formula": "MgF2", "space_group": "P4_2/mnm", "lattice_lengths_A": [4.586, 4.586, 3.027], "face": "(100)", "cells_in_the_ending": 1, "outer_planes_before_relaxing": "F, Mg at 0.9 Å, F at 1.8 Å, F at 2.3 Å", "on_the_relaxed_bare_face": "each element's outermost atom lies at a depth of 0.0 Å for F and 1.0 Å for Mg", "hse06_gap_eV": 9.63, "r2scan_rvv10_gap_without_spin_orbit_coupling_eV": 8.14, "spin_orbit_coupling_included": false, "bare_ionisation_energy_eV": 11.62, "bare_electron_affinity_eV": 1.99}, "film": {"formula": "Ag2GeO3", "space_group": "P2_12_12_1", "lattice_lengths_A": [4.652, 6.931, 10.489], "face": "(011)", "cells_in_the_ending": 1, "outer_planes_before_relaxing": "Ag, AgO at 0.6 Å, O₂ at 1.1 Å, Ag at 1.4 Å (the cut goes through a plane of Ag₂, and leaves it partly filled, with Ag)", "on_the_relaxed_bare_face": "each element's outermost atom lies at a depth of 0.0 Å for Ag, 0.5 Å for O and 1.5 Å for Ge", "note": "The lattice lengths are the unstrained crystal's, and the bare levels the strained film's.", "hse06_gap_eV": 1.24, "r2scan_rvv10_gap_without_spin_orbit_coupling_eV": 0.4, "spin_orbit_coupling_included": true, "bare_ionisation_energy_eV": 5.75, "bare_electron_affinity_eV": 4.51}, "fit": "1 cell of Ag₂GeO₃(011) on 4 of MgF₂(100), with [100] along [010], in 55.5 Å² and 192 atoms; the film is strained by −1.4% and −3.7% in the plane and +3.8% along its normal", "values": {"valence_offset_eV": 3.78, "conduction_offset_eV": -4.61, "work_of_separation_J_per_m2": 0.79, "shortest_distance_across_A": 2.12, "interface_dipole_eV": -2.09, "alignment": "straddling (type I), with the lower conduction edge in Ag₂GeO₃ and the higher valence edge in Ag₂GeO₃"}, "standard_errors": {}, "definitions": {"valence_offset_eV": "The film's valence edge less the substrate's.", "conduction_offset_eV": "The film's conduction edge less the substrate's.", "work_of_separation_J_per_m2": "The energy to part the interface into two relaxed slabs, with the film still strained.", "shortest_distance_across_A": "The shortest distance between an atom of the substrate and one of the film.", "interface_dipole_eV": "How far joining raises the film's levels against the substrate's, from where a common vacuum level puts them."}, "search": ["the learned potential PET-MAD, with D3's dispersion, relaxed 48 placings of 3 pairs of endings, and has a work of separation of 0.83 J/m² for this one", "MgF₂ ends, before relaxing and in one cell of its face, in F, Mg at 0.9 Å, F at 1.8 Å, F at 2.3 Å", "Ag₂GeO₃ ends, before relaxing and in one cell of its face, in Ag, AgO at 0.6 Å, O₂ at 1.1 Å, Ag at 1.4 Å (the cut goes through a plane of Ag₂, and leaves it partly filled, with Ag)", "Ag₂GeO₃ is chiral, and the search may have laid it in either hand"], "other_endings": ["in the same DFT with Ag₂GeO₃ ending in Ag, Ag at 0.5 Å, O at 1.2 Å, O₂ at 1.6 Å (the cut goes through a plane of Ag₂, and leaves it partly filled, with Ag), which ranks 0.38 J/m² behind: valence offset +5.81 eV, conduction offset −2.58 eV, dipole −0.33 eV and work of separation 0.36 J/m², with a bare ionisation energy of 5.47 eV for Ag₂GeO₃ and Ag–F nearest across (its joined cell's furthest atom, of Ag, moved 1.16 Å)", "in the same DFT with Ag₂GeO₃ ending in Ag, Ag at 0.5 Å, O at 1.2 Å, O₂ at 1.6 Å (the cut goes through a plane of Ag₂, and leaves it partly filled, with Ag), which ranks 0.46 J/m² behind: valence offset +6.64 eV, conduction offset −1.76 eV, dipole +0.44 eV and work of separation 0.28 J/m², with a bare ionisation energy of 5.42 eV for Ag₂GeO₃ and Ag–F nearest across (its joined cell's furthest atom, of Ag, moved 0.89 Å)"], "bonding": "shortest distance across 2.12 Å (O–Mg, the film's atom first); contacts within 1.17 times their covalent radii and 0.7 Å of both atoms' shortest: O–Mg 5.4 per nm² at 2.12–2.17 Å, Ag–F 1.8 per nm² at 2.13 Å, Ag–Mg 1.8 per nm² at 2.84 Å", "structure": {"cell_A": [[0.0, 4.586, 0.0], [-12.107, 0.0, 0.0], [0.0, 0.0, 56.0]], "symbols": "F Mg F F Mg F F Mg F F Mg F F Mg F F Mg F F Mg F F Mg F F Mg F F Mg F F Mg F F Mg F F Mg F F Mg F F Mg F F Mg F F Mg F F Mg F F Mg F F Mg F F Mg F F Mg F F Mg F F Mg F F Mg F F Mg F F Mg F F Mg F F Mg F F Mg F F Mg F F Mg F Ag Ag O O O Ag Ge O Ag O Ge O O Ge O Ag O Ge Ag O O O Ag Ag Ag Ag O O O Ag Ge O Ag O Ge O O Ge O Ag O Ge Ag O O O Ag Ag Ag Ag O O O Ag Ge O Ag O Ge O O Ge O Ag O Ge Ag O O O Ag Ag Ag Ag O O O Ag Ge O Ag O Ge O O Ge O Ag O Ge Ag O O O Ag Ag", "substrate_atoms": 96, "positions_from_the_learned_potential_A": [[-9.08, 1.64, 7.03], [-7.57, 2.24, 8.01], [-9.08, 3.31, 8.85], [-7.57, 0.95, 9.47], [-9.08, 0.0, 10.35], [-7.57, 3.66, 11.23], [-9.08, 1.37, 11.75], [-7.57, 2.29, 12.66], [-9.08, 3.2, 13.56], [-7.57, 0.9, 14.04], [-9.08, 0.0, 14.95], [-7.57, 3.68, 15.85], [-9.08, 1.39, 16.34], [-7.57, 2.29, 17.24], [-9.08, 3.2, 18.15], [-7.57, 0.9, 18.63], [-9.08, 0.0, 19.53], [-7.56, 3.65, 20.43], [-9.07, 1.36, 21.0], [-7.56, 2.32, 21.92], [-9.08, 3.31, 22.69], [-7.55, 1.08, 23.47], [-9.19, 4.47, 24.25], [-7.52, 3.7, 24.87], [-6.05, 1.64, 7.03], [-4.54, 2.24, 8.01], [-6.05, 3.31, 8.85], [-4.54, 0.95, 9.47], [-6.05, 0.0, 10.35], [-4.54, 3.66, 11.23], [-6.05, 1.37, 11.75], [-4.54, 2.29, 12.66], [-6.05, 3.2, 13.56], [-4.54, 0.9, 14.04], [-6.05, 0.0, 14.95], [-4.54, 3.68, 15.85], [-6.05, 1.39, 16.34], [-4.54, 2.29, 17.24], [-6.05, 3.2, 18.15], [-4.54, 0.9, 18.63], [-6.05, 0.0, 19.53], [-4.55, 3.63, 20.38], [-6.07, 1.34, 21.0], [-4.58, 2.3, 21.81], [-6.01, 3.33, 22.71], [-4.51, 1.07, 23.39], [-5.92, 0.0, 24.35], [-4.34, 3.57, 24.88], [-3.03, 1.64, 7.03], [-1.51, 2.24, 8.01], [-3.03, 3.31, 8.85], [-1.51, 0.95, 9.47], [-3.03, 0.0, 10.35], [-1.51, 3.66, 11.23], [-3.03, 1.37, 11.75], [-1.51, 2.29, 12.66], [-3.03, 3.2, 13.56], [-1.51, 0.9, 14.04], [-3.03, 0.0, 14.95], [-1.51, 3.68, 15.85], [-3.03, 1.39, 16.34], [-1.51, 2.29, 17.24], [-3.03, 3.2, 18.15], [-1.51, 0.9, 18.63], [-3.03, 0.0, 19.53], [-1.51, 3.63, 20.36], [-3.03, 1.3, 20.99], [-1.48, 2.3, 21.78], [-3.01, 3.27, 22.48], [-1.56, 1.11, 23.38], [-3.03, 4.49, 23.87], [-1.63, 3.75, 24.92], [-0.0, 1.64, 7.03], [-10.59, 2.24, 8.01], [-0.0, 3.31, 8.85], [-10.59, 0.95, 9.47], [-0.0, 0.0, 10.35], [-10.59, 3.66, 11.23], [-12.11, 1.37, 11.75], [-10.59, 2.29, 12.66], [0.0, 3.2, 13.56], [-10.59, 0.9, 14.04], [0.0, 0.0, 14.95], [-10.59, 3.68, 15.85], [0.0, 1.39, 16.34], [-10.59, 2.29, 17.24], [0.0, 3.2, 18.15], [-10.59, 0.9, 18.63], [0.0, 0.0, 19.53], [-10.6, 3.65, 20.41], [-12.08, 1.34, 20.99], [-10.6, 2.34, 21.9], [-0.06, 3.35, 22.65], [-10.58, 1.03, 23.38], [-0.02, 0.1, 24.24], [-10.76, 3.5, 24.87], [-2.14, 4.12, 48.97], [-7.39, 3.75, 48.5], [-10.13, 4.02, 48.46], [-0.61, 2.65, 48.32], [-3.94, 3.05, 48.23], [-9.11, 1.03, 47.65], [-11.42, 3.43, 47.49], [-5.74, 0.34, 47.18], [-2.11, 1.58, 47.08], [-7.66, 2.32, 46.81], [-4.41, 3.8, 46.78], [-10.66, 2.35, 46.26], [-0.1, 0.03, 46.37], [-6.37, 1.49, 45.98], [-3.23, 0.11, 45.83], [-8.65, 3.71, 45.35], [-5.11, 2.66, 45.57], [-11.47, 1.16, 45.22], [-1.86, 3.31, 44.85], [-6.95, 0.74, 44.53], [-10.19, 0.38, 44.31], [-0.5, 1.85, 44.12], [-3.63, 1.25, 43.84], [-8.81, 1.7, 43.31], [-5.81, 4.01, 43.33], [-10.96, 3.49, 42.82], [-2.18, 4.18, 42.58], [-4.5, 2.66, 42.24], [-7.56, 2.93, 42.08], [-0.67, 0.88, 41.83], [-3.2, 3.45, 41.4], [-9.42, 0.27, 41.16], [-5.96, 1.36, 41.1], [-11.37, 2.24, 40.93], [-8.17, 3.69, 40.66], [-2.31, 2.28, 40.4], [-3.91, 0.01, 40.22], [-10.17, 1.4, 40.0], [-6.99, 4.52, 39.68], [-0.27, 3.66, 39.53], [-8.92, 2.56, 39.5], [-3.02, 1.16, 39.2], [-5.58, 3.16, 38.81], [-10.72, 0.65, 38.54], [-1.71, 0.35, 38.37], [-4.05, 1.92, 38.04], [-7.36, 1.2, 37.79], [-0.38, 1.7, 37.31], [-9.49, 4.01, 37.32], [-2.53, 3.49, 36.82], [-5.86, 4.18, 36.58], [-8.18, 2.66, 36.24], [-11.24, 2.93, 36.08], [-4.35, 0.88, 35.83], [-6.88, 3.45, 35.4], [-0.99, 0.27, 35.16], [-9.64, 1.36, 35.1], [-2.95, 2.24, 34.93], [-11.85, 3.69, 34.66], [-5.99, 2.28, 34.39], [-7.59, 0.01, 34.22], [-1.74, 1.4, 33.99], [-10.67, 4.52, 33.68], [-3.95, 3.66, 33.53], [-0.49, 2.56, 33.5], [-6.7, 1.16, 33.2], [-9.25, 3.16, 32.81], [-2.29, 0.65, 32.54], [-5.39, 0.35, 32.37], [-7.73, 1.92, 32.04], [-11.04, 1.2, 31.79], [-4.06, 1.7, 31.31], [-1.06, 4.01, 31.32], [-6.27, 3.52, 30.75], [-9.36, 4.01, 30.43], [-11.84, 2.63, 30.3], [-2.96, 3.11, 30.16], [-8.11, 1.05, 29.83], [-10.57, 3.39, 29.37], [-4.87, 0.35, 29.08], [-1.32, 1.42, 29.25], [-6.73, 2.35, 28.74], [-3.52, 3.84, 28.69], [-9.94, 2.32, 28.1], [-11.38, 0.04, 28.4], [-5.48, 1.5, 27.85], [-2.3, 0.08, 27.79], [-7.81, 3.99, 27.67], [-4.16, 2.63, 27.57], [-10.71, 1.05, 27.08], [-0.69, 3.21, 27.06], [-5.84, 0.77, 26.34], [-9.31, 0.4, 26.3], [-12.07, 1.28, 26.04], [-2.67, 1.64, 26.07], [-7.8, 1.9, 25.98]], "relaxed_positions_A": [[-9.08, 1.64, 7.03], [-7.57, 2.24, 8.01], [-9.08, 3.31, 8.85], [-7.57, 0.95, 9.47], [-9.08, 0.0, 10.35], [-7.57, 3.66, 11.23], [-9.08, 1.37, 11.75], [-7.57, 2.29, 12.66], [-9.08, 3.2, 13.56], [-7.57, 0.9, 14.04], [-9.08, 0.0, 14.95], [-7.57, 3.68, 15.85], [-9.08, 1.39, 16.34], [-7.57, 2.29, 17.24], [-9.08, 3.2, 18.15], [-7.57, 0.9, 18.63], [-9.08, 0.0, 19.53], [-7.56, 3.65, 20.43], [-9.07, 1.36, 21.01], [-7.56, 2.33, 21.92], [-9.08, 3.3, 22.7], [-7.55, 1.08, 23.48], [-9.19, 4.47, 24.25], [-7.51, 3.69, 24.87], [-6.05, 1.64, 7.03], [-4.54, 2.24, 8.01], [-6.05, 3.31, 8.85], [-4.54, 0.95, 9.47], [-6.05, 0.0, 10.35], [-4.54, 3.66, 11.23], [-6.05, 1.37, 11.75], [-4.54, 2.29, 12.66], [-6.05, 3.2, 13.56], [-4.54, 0.9, 14.04], [-6.05, 0.0, 14.95], [-4.54, 3.68, 15.85], [-6.05, 1.39, 16.34], [-4.54, 2.29, 17.24], [-6.05, 3.2, 18.15], [-4.54, 0.9, 18.63], [-6.05, 0.0, 19.53], [-4.55, 3.63, 20.38], [-6.07, 1.34, 21.0], [-4.58, 2.3, 21.82], [-6.0, 3.33, 22.72], [-4.51, 1.07, 23.39], [-5.92, 0.01, 24.35], [-4.34, 3.57, 24.89], [-3.03, 1.64, 7.03], [-1.51, 2.24, 8.01], [-3.03, 3.31, 8.85], [-1.51, 0.95, 9.47], [-3.03, 0.0, 10.35], [-1.51, 3.66, 11.23], [-3.03, 1.37, 11.75], [-1.51, 2.29, 12.66], [-3.03, 3.2, 13.56], [-1.51, 0.9, 14.04], [-3.03, 0.0, 14.95], [-1.51, 3.68, 15.85], [-3.03, 1.39, 16.34], [-1.51, 2.29, 17.24], [-3.03, 3.2, 18.15], [-1.51, 0.9, 18.63], [-3.03, 0.0, 19.53], [-1.51, 3.63, 20.36], [-3.03, 1.29, 21.0], [-1.48, 2.3, 21.78], [-3.01, 3.26, 22.49], [-1.56, 1.11, 23.38], [-3.03, 4.49, 23.88], [-1.62, 3.75, 24.93], [-0.0, 1.64, 7.03], [-10.59, 2.24, 8.01], [-0.0, 3.31, 8.85], [-10.59, 0.95, 9.47], [-0.0, 0.0, 10.35], [-10.59, 3.66, 11.23], [-12.11, 1.37, 11.75], [-10.59, 2.29, 12.66], [0.0, 3.2, 13.56], [-10.59, 0.9, 14.04], [0.0, 0.0, 14.95], [-10.59, 3.68, 15.85], [0.0, 1.39, 16.34], [-10.59, 2.29, 17.24], [0.0, 3.2, 18.15], [-10.59, 0.9, 18.63], [0.0, 0.0, 19.53], [-10.6, 3.65, 20.42], [-12.08, 1.34, 20.99], [-10.59, 2.34, 21.9], [-0.06, 3.35, 22.65], [-10.58, 1.03, 23.39], [-0.02, 0.1, 24.23], [-10.76, 3.5, 24.87], [-2.14, 4.12, 48.97], [-7.39, 3.75, 48.5], [-10.12, 4.02, 48.45], [-0.6, 2.65, 48.31], [-3.93, 3.04, 48.23], [-9.1, 1.03, 47.64], [-11.42, 3.43, 47.48], [-5.74, 0.34, 47.17], [-2.11, 1.58, 47.07], [-7.65, 2.32, 46.8], [-4.41, 3.8, 46.77], [-10.65, 2.34, 46.26], [-0.1, 0.02, 46.36], [-6.36, 1.49, 45.97], [-3.23, 0.1, 45.82], [-8.64, 3.71, 45.35], [-5.1, 2.66, 45.57], [-11.47, 1.16, 45.21], [-1.86, 3.31, 44.85], [-6.94, 0.74, 44.53], [-10.19, 0.38, 44.3], [-0.49, 1.85, 44.11], [-3.63, 1.25, 43.84], [-8.8, 1.7, 43.3], [-5.8, 4.01, 43.32], [-10.96, 3.49, 42.81], [-2.17, 4.18, 42.57], [-4.5, 2.66, 42.24], [-7.56, 2.93, 42.08], [-0.67, 0.88, 41.82], [-3.2, 3.45, 41.39], [-9.41, 0.27, 41.15], [-5.96, 1.35, 41.1], [-11.37, 2.24, 40.92], [-8.16, 3.69, 40.65], [-2.31, 2.28, 40.39], [-3.91, 0.01, 40.21], [-10.16, 1.4, 39.99], [-6.98, 4.52, 39.68], [-0.26, 3.66, 39.52], [-8.91, 2.56, 39.5], [-3.01, 1.16, 39.19], [-5.57, 3.16, 38.8], [-10.72, 0.65, 38.54], [-1.7, 0.35, 38.37], [-4.04, 1.92, 38.04], [-7.35, 1.2, 37.78], [-0.38, 1.7, 37.3], [-9.48, 4.01, 37.32], [-2.53, 3.49, 36.81], [-5.85, 4.18, 36.57], [-8.18, 2.66, 36.24], [-11.24, 2.93, 36.08], [-4.35, 0.88, 35.82], [-6.88, 3.45, 35.39], [-0.98, 0.27, 35.15], [-9.64, 1.35, 35.1], [-2.94, 2.24, 34.92], [-11.84, 3.69, 34.65], [-5.98, 2.28, 34.39], [-7.59, 0.01, 34.21], [-1.73, 1.4, 33.99], [-10.66, 4.52, 33.67], [-3.94, 3.66, 33.52], [-0.48, 2.56, 33.5], [-6.69, 1.16, 33.19], [-9.25, 3.16, 32.8], [-2.29, 0.65, 32.54], [-5.38, 0.35, 32.37], [-7.72, 1.92, 32.04], [-11.03, 1.2, 31.78], [-4.06, 1.7, 31.3], [-1.06, 4.01, 31.32], [-6.27, 3.52, 30.75], [-9.37, 4.01, 30.44], [-11.84, 2.62, 30.29], [-2.95, 3.12, 30.16], [-8.12, 1.05, 29.84], [-10.57, 3.39, 29.37], [-4.88, 0.33, 29.09], [-1.33, 1.44, 29.25], [-6.73, 2.35, 28.76], [-3.53, 3.83, 28.69], [-9.93, 2.33, 28.09], [-11.39, 0.05, 28.42], [-5.48, 1.49, 27.86], [-2.3, 0.08, 27.8], [-7.79, 4.0, 27.69], [-4.16, 2.62, 27.58], [-10.71, 1.05, 27.09], [-0.68, 3.21, 27.06], [-5.85, 0.77, 26.35], [-9.31, 0.38, 26.32], [-12.07, 1.28, 26.06], [-2.68, 1.67, 26.07], [-7.83, 1.91, 26.0]], "largest_force_eV_per_A": 0.03}, "notes_on_the_results": {"warnings": ["Ag₂GeO₃'s bare levels, and so the dipole, are those of its partly filled plane, and may be far from a real surface's. So may the line-up, where the crystals hardly bond."]}, "run_times": ["structure search with the learned potential PET-MAD and D3 (192 atoms): 644 s on 16 vCPUs (AMD EPYC).", "r²SCAN+rVV10 potentials and edges of a bulk crystal in our DFT code, 2 runs (6 to 24 atoms): 3 to 10 s each on 16 vCPUs (AMD EPYC).", "HSE06 band edges of a bulk crystal in our DFT code (6 atoms): 5 s on 16 vCPUs (Intel Xeon).", "HSE06 band edges of a bulk crystal in our DFT code (24 atoms): 21 s on 60 vCPUs (AMD EPYC).", "r²SCAN+rVV10 relaxation of a slab in our DFT code, 7 runs (96 to 192 atoms): 90 to 1,295 s each on 16 vCPUs (Intel Xeon).", "r²SCAN+rVV10 single point of a slab in our DFT code, 7 runs (96 to 192 atoms): 63 to 439 s each on 16 vCPUs (Intel Xeon)."]}